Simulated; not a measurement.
{"formula": "Sc6Mn5Al7", "space_group": "P6_3/mcm", "property": "Bader charges", "method": {"name": "r²SCAN, with Bader's analysis of the density", "program": "our DFT code", "known_error": "In our tests on over 100 crystals, our DFT code's and VASP's mean charges of an element differed by 0.01 e in the median, and by about 0.3 e at most, in perchlorates, where our DFT code's match a calculation with all the electrons."}, "notes": ["Sites are numbered by element in the order of the structure's list, and are given only where an element's atoms differ by 0.05 e or more.", "A range is over the atoms of one site, which the magnetic order or its distortion makes unlike.", "A Bader charge is not an oxidation state: in a salt it's usually smaller, and in an alloy it also counts how the atoms share the space.", "Our own script averages the atoms' charges, and gives any maximum of the density on a bond between two like atoms of a non-metal or metalloid to those atoms.", "Electrons between the atoms, as in an electride, count as an atom's unless the density has a maximum there.", "The remaining notes are on the crystal's structure and ground state.", "r²SCAN can give a metal moments that are too large, or that the real one lacks, and can choose the wrong order."], "caution": "The crystal's structure or ground state is in some doubt; see the notes after the results.", "values": {"mean_charges_e": {"Sc": 1.41, "Mn": -1.05, "Al": -0.46}, "charges_of_unlike_sites_e": {"Mn1": -1.15, "Mn2": -0.98, "Al1": -0.22, "Al2": {"from": -0.54, "to": -0.43}}, "mean_basin_volumes_Å3": {"Sc": 12.6, "Mn": 21.2, "Al": 19.4}}, "structure": {"cell": {"a": 9.233, "c": 8.589}, "sites": [["Sc", "12k", 0.3325, 0, 0.0598], ["Mn", "4d", "1/3", "2/3", 0], ["Mn", "6g", 0.8373, 0, 0.25], ["Al", "2b", 0, 0, 0], ["Al", "12j", 0.1659, 0.6754, 0.25]], "relaxed_in": "r²SCAN", "starting_structure": "a guess, made by putting other elements into another crystal's structure, and relaxing or resizing it with learned potentials"}, "ground_state": {"method": "r²SCAN", "program": "our DFT code", "energy_above_hull_meV_per_atom": 0, "magnetic_order": "ferrimagnetic", "kind_of_order_is_decided_in_this_method": false}, "notes_on_the_results": {"notes": ["The remaining notes are on the crystal's structure and ground state.", "The magnetic order is undecided, since the lowest states are too close to rank with confidence.", "A non-collinear magnetic order, of which none was calculated, is likely to be lower.", "In its magnetic order, a distortion strains the crystal by up to 0.6% and shifts atoms by up to 0.05 Å, which is averaged out in the structure that is given."]}, "run_times": {"this_property": ["Our DFT code, r²SCAN single point with Bader charges (36 atoms, 6×6×6 k-mesh, spin-polarised): 3.5 min on 16 vCPUs (Intel Xeon)."]}}